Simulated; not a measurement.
{"property": "energy of a planar fault", "host": "Zn", "host_structure": "hcp", "fault": "coherent twin boundary on (1 0 -1 2)", "series": ["The coherent twin boundary on (1 0 -1 2) in hcp crystals", "Planar faults in hcp Zn"], "definition": "The energy is the excess over the perfect crystal, for each unit of the fault's area. The crystal is mirrored across the boundary.", "method": "r²SCAN in our DFT code, with plane waves and PAW, in a periodic cell of 44 atoms with no vacuum, and two boundaries in its 36 Å. The learned potential PET-MAD relaxed 28 shaken starts, of which 24 covered the two sides' translations, and 4 in cells doubled in the plane. r²SCAN relaxed the ideal structure, the potential's lowest and a shake of the best, with the atoms and the cell's third vector free. No atom was added or removed. The plane waves faded out smoothly about a cutoff of 360 eV, with Gaussian smearing of 0.2 eV, and energies are taken to zero width. It was relaxed on 16×6×1 k-points, and its energy is on 31×12×3. Our DFT code's search for lower electronic states ran on each final structure, on the coarser mesh, and included magnetic ones. PBEsol, RPBE and LDA repeated it as single points on r²SCAN's structures, at 300, 300 and 300 eV. The structures were scaled by 0.995 for PBEsol, 1.032 for RPBE and 0.981 for LDA, which brings the pure host to that functional's own volume. As one of a random few per cent, r²SCAN's single points were repeated in VASP 6.6.1, at 520 eV and from our DFT code's moments, on the coarser mesh and with our DFT code's change to the finer one added. There is no spin–orbit coupling, and no vibration or temperature. Neighbours are listed out to 3.18 Å, or to 1.22 times the nearest one's distance if that is more.", "known_errors": "Boundaries of this sort haven't been checked against measurements. Cells half as long again moved 14 faults' energies by 1.2 mJ/m² (0.5%) on average, and at most by 9 (2.5%). A search with about three times the starts changed none of 19 boundaries drawn at random. A metal's expansion is an estimate, corrected by the finer mesh's stress and a guessed stiffness, and can differ by 0.05 Å from its relaxed structure's.", "fault_energy_mJ_per_m2": {"r2SCAN": 197, "PBEsol": 163, "RPBE": 149, "LDA": 182, "r2SCAN in VASP": 191}, "agreement": "The methods agree on the sign. They span 48, or 27% of their mean size.", "at_the_fault_r2SCAN": {"energy_for_each_cell_of_the_plane_meV": 214.2, "area_of_that_cell_ang2": 17.4, "on_the_coarser_mesh_mJ_per_m2": 191, "expansion_along_the_normal_ang": -0.07, "nearest_inequivalent_atoms": [{"element": "Zn", "height_ang": -5.24, "neighbours_ang": "2 Zn at 2.604, 2 Zn at 2.625, 2 Zn at 2.657, 2 Zn at 2.791, 2 Zn at 2.842, 1 Zn at 2.856, 1 Zn at 2.941", "bader_charge_e": -0.01}, {"element": "Zn", "height_ang": -4.71, "neighbours_ang": "2 Zn at 2.597, 2 Zn at 2.604, 2 Zn at 2.624, 1 Zn at 2.775, 2 Zn at 2.878, 2 Zn at 2.885, 1 Zn at 2.941", "bader_charge_e": 0.01}, {"element": "Zn", "height_ang": -3.49, "neighbours_ang": "2 Zn at 2.604, 4 Zn at 2.659, 1 Zn at 2.804, 2 Zn at 2.875, 2 Zn at 2.885, 1 Zn at 2.960", "bader_charge_e": 0.02}, {"element": "Zn", "height_ang": -3.12, "neighbours_ang": "4 Zn at 2.603, 2 Zn at 2.624, 2 Zn at 2.754, 2 Zn at 2.791, 1 Zn at 2.804", "bader_charge_e": -0.01}, {"element": "Zn", "height_ang": -1.98, "neighbours_ang": "2 Zn at 2.604, 2 Zn at 2.661, 2 Zn at 2.675, 2 Zn at 2.754, 1 Zn at 2.775, 2 Zn at 2.790", "bader_charge_e": -0.02}, {"element": "Zn", "height_ang": -1.34, "neighbours_ang": "4 Zn at 2.603, 2 Zn at 2.677, 1 Zn at 2.687, 2 Zn at 2.781, 2 Zn at 2.875", "bader_charge_e": 0.0}, {"element": "Zn", "height_ang": 0.0, "neighbours_ang": "2 Zn at 2.604, 8 Zn at 2.676, 1 Zn at 2.710", "bader_charge_e": -0.02}, {"element": "Zn", "height_ang": 0.0, "neighbours_ang": "2 Zn at 2.604, 1 Zn at 2.710, 4 Zn at 2.781, 4 Zn at 2.790", "bader_charge_e": 0.02}]}, "starts_on_the_coarser_mesh_r2SCAN": [{"start": "the ideal structure", "atoms": 44, "energy_mJ_per_m2": 191, "sideways_move_from_the_ideal_ang": 0.01, "ended": "as the one given"}, {"start": "the potential's lowest", "atoms": 44, "energy_mJ_per_m2": -1.2, "sideways_move_from_the_ideal_ang": 1.97, "ended": "as another structure"}, {"start": "the potential's lowest", "atoms": 44, "energy_mJ_per_m2": -1.3, "sideways_move_from_the_ideal_ang": 1.97, "ended": "as another structure"}, {"start": "a shake of the best", "atoms": 44, "energy_mJ_per_m2": 191, "sideways_move_from_the_ideal_ang": 0.04}], "perfect_crystal_r2SCAN": {"space_group": "P6_3/mmc (194)", "unstrained_cell_to_which_the_indices_refer": {"a_ang": 2.604, "b_ang": 2.604, "c_ang": 4.93, "alpha": 90.0, "beta": 90.0, "gamma": 120.0}, "bulk_modulus_at_fixed_shape_and_sites_GPa": 91, "atoms": [{"element": "Zn", "neighbours_ang": "6 Zn at 2.604, 6 Zn at 2.887", "bader_charge_e": 0.0}]}, "structure_r2SCAN": {"space_group": "Pmmn (59)", "cell_ang": [[2.604, 0.0, 0.0], [0.0, 6.682, 0.0], [0.0, 0.0, 36.453]], "atoms_ang": ["Zn 0.000 4.381 0.666", "Zn 0.000 0.538 1.196", "Zn 1.302 2.814 2.300", "Zn 1.302 5.670 2.844", "Zn 0.000 1.253 3.961", "Zn 0.000 4.145 4.494", "Zn 1.302 6.415 5.708", "Zn 1.302 2.512 6.084", "Zn 0.000 4.656 7.222", "Zn 0.000 1.127 7.859", "Zn 1.302 5.894 9.203", "Zn 1.302 3.185 9.203", "Zn 0.000 1.127 10.547", "Zn 0.000 4.656 11.184", "Zn 1.302 2.512 12.322", "Zn 1.302 6.415 12.697", "Zn 0.000 4.145 13.912", "Zn 0.000 1.253 14.445", "Zn 1.302 5.670 15.562", "Zn 1.302 2.814 16.106", "Zn 0.000 0.538 17.210", "Zn 0.000 4.381 17.740", "Zn 1.302 2.048 18.893", "Zn 1.302 5.891 19.422", "Zn 0.000 3.614 20.526", "Zn 0.000 0.759 21.070", "Zn 1.302 5.176 22.187", "Zn 1.302 2.284 22.721", "Zn 0.000 6.695 23.935", "Zn 0.000 3.916 24.310", "Zn 1.302 1.773 25.448", "Zn 1.302 5.302 26.086", "Zn 0.000 3.244 27.429", "Zn 0.000 0.534 27.429", "Zn 1.302 5.302 28.773", "Zn 1.302 1.773 29.411", "Zn 0.000 3.916 30.549", "Zn 0.000 6.695 30.924", "Zn 1.302 2.284 32.138", "Zn 1.302 5.176 32.672", "Zn 0.000 0.759 33.789", "Zn 0.000 3.614 34.333", "Zn 1.302 5.891 35.437", "Zn 1.302 2.048 35.966"]}, "run_times": ["r²SCAN relaxation of the perfect crystal, in our DFT code (2 atoms): 13 s on 8 vCPUs (AMD EPYC).", "a search of a boundary's structures on the learned potential PET-MAD (44 atoms): 102 s on 16 vCPUs (AMD EPYC).", "r²SCAN relaxation of a fault, with single points of it and of the perfect crystal, in our DFT code (44 atoms): 4,379 s on 16 vCPUs (Intel Xeon).", "PBEsol search for the perfect crystal's volume, in our DFT code (2 atoms): 23 s on 8 vCPUs (Intel Xeon).", "PBEsol single points on r²SCAN's structures, in our DFT code (44 atoms): 284 s on 16 vCPUs (Intel Xeon).", "RPBE search for the perfect crystal's volume, in our DFT code (2 atoms): 33 s on 8 vCPUs (Intel Xeon).", "RPBE single points on r²SCAN's structures, in our DFT code (44 atoms): 399 s on 16 vCPUs (AMD EPYC 9755).", "LDA search for the perfect crystal's volume, in our DFT code (2 atoms): 23 s on 8 vCPUs (Intel Xeon).", "LDA single points on r²SCAN's structures, in our DFT code (44 atoms): 225 s on 16 vCPUs (AMD EPYC)."]}